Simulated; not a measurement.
{"series": "Thermal ALD from Ni(CH2CHCH2)2 and Al(CH3)3", "what_changes": "the film or its face", "about": "These values are gathered from the members' own records, and the series may have further members that aren't given here. A pair of members is compared in the methods that have both. The methods disagree on it if two put it in opposite orders, each by more than any stated margin, and it's otherwise too close to tell if one is within that margin. Signs are counted likewise. A percentage is null where the mean size is within the margin. Agreement between methods doesn't show that they're right.", "quantities": [{"quantity": "the lowest temperature at which the precursor by itself goes on depositing its metal, or a carbide, nitride, oxide or phosphide of it, in K", "methods_and_checks": ["Our own mean-field simulations of thermal ALD on one face of the film, every 25 °C from 50 to 650 °C, with rate constants from plane-wave DFT: rev-vdW-DF2's structures and vibrations, and each functional's single points. Doses are 10 Pa of the precursor for 2 s and 100 Pa of each co-reactant for 10 s. optB88-vdW is close kin to rev-vdW-DF2, and RPBE has no dispersion, which can give a molecule a false barrier to landing. The model has only the film's own surface and buries free carbon only where a quantity says so, so it can miss the decomposition that ends a real window. It assumes that by-products never return, so that an uphill cycle can run, that a dose of Si or B limits itself, and that just one layer of a compound film can react in a cycle, and mixes freely. It also assumes that H and a co-reactant's own species don't crowd the precursor's, though in DFT's layers they do. Many windows rest on that, so a note gives rev-vdW-DF2's value with shared crowding where it differs. Each cycle has its own list of steps, whose choice can change a carbon-bearing precursor's growth hundreds of times, and decide whether there is any. A full layer can jam, since a step's products need their whole size in it, which can give a false lack of growth. Growth can be very sensitive to those sizes: making one residue 7% smaller cut one cycle's a hundredfold, and giving fragments that differ only in H their own sizes, in place of one, moved some onsets by over 200 K, in several functionals alike. Growth counts as the film's where it's near its composition, the precursor doesn't go on depositing with its residues, and no one foreign solid stays favoured, with over one atom a nm² of its foreign elements on the face, through all the doses (in unlimited growth, the precursor's) of the last cycle, or of most of the last ones where they swing. One usually is after some dose, so a real film may be impure. Growth doesn't count as self-limited where a longer dose of the precursor, or of a co-reactant with Al or Zn, was found to raise the deposit steeply, to several layers. All four functionals put every checked deposition from a halide, a carbonyl or RuO4 too far uphill, by about half of its enthalpy's mean size, so a lack of growth, or etching, may be false even where they agree. This model missed our pass mark against published processes (70% of each outcome right, and temperatures within 50 K, better than guessing their median and 75% in order). So did an earlier version, whose cases guided its changes. It ran at its own doses, on flat faces, and is fitted to no case, but wasn't built blind to any. Growth counted, self-limited or not, at any temperature that the paper tried, unless one foreign solid stayed favoured. The figures are rev-vdW-DF2's. Its new cases are too few for a pass. Of 6 processes that grew the metal, it grew it in 3, but all of those are just old cases with one more dose. In 6 that grew an oxide or a nitride, it grew no metal, but nothing else either. For 7 precursors, its temperatures of decomposition were a mean 219 K from the published ones (42% of the absolute temperature; +162 K with its sign), or 120 K (23%; +40 K) if their carbon can become graphite, against 85 K for guessing their median. Many of the published ones are only upper bounds, and one is disputed. On the old cases, which are no test of the changes, it grew the metal in 19 of the 24 that did (RPBE in 4, and rev-vdW-DF2 in 2 if every adsorbate crowds every other), and wrongly in 3 of the 11 that didn't. It was off by 78 K (16%; +58 K) in 18 lowest reported temperatures of growth, against 47 K for guessing, and by 267 K (50%; +255 K) in 8 of decomposition, or 126 K (24%; +37 K) with graphite, against 86 K. Temperatures outside 50 to 650 °C count as those ends, and without graphite 9 of the 15 precursors didn't decompose below 650 °C. Most of the processes that grew the metal burn the ligands of Ru, Rh or Ir, and none confirms the model's growth from a chloride, or of a silicide or an aluminide. The model also missed our pass mark on published processes for Co, Cu, Ni, Pt, W and four nitrides, with no silicide or aluminide among them. They were listed beforehand, but the model was then changed after runs on closely related cycles, and a few weren't calculated. In rev-vdW-DF2 it grew the metal in 13 of 15 that did (7 if every adsorbate crowds every other, and 4 in RPBE), though two of those were only a Cu precursor's own decomposition. The count stayed at 13 until more of nitrogen's steps were added, which made it 14, but that came after these results had been seen, so the gain is no test. It grew the metal in just 2 of 12 more that had been set aside as poorer tests. It grew a conducting nitride in 2 of 10 that did, and only from 450 °C. Of 28 that gave an oxide, another nitride or nothing, it wrongly grew the conductor in 11 (4 with that crowding), and nothing in 14. With O₂ or O₃ as the only co-reactant, all 12 processes of Co, Cu, Ni and W really gave oxides, but it gave the metal in 7. It was off by a mean 122 K (23% of the absolute temperature; +89 K with its sign) in 11 lowest reported temperatures of growth, most of all on the nitrides, against 79 K for guessing their median. In 11 temperatures of decomposition, many only bounds and none on Cu or Ni, it was off by 264 K (51%; +264 K), or 135 K (26%; +84 K) with graphite, against 66 K. Those figures count as 650 °C the 2 that didn't grow below that, and the 7 that didn't decompose (1 with graphite)."], "members": [{"member": "NiAl(100)", "note": "With shared crowding, 823 K. Any metal from the precursor by itself grows at this compound face's rates, though it would soon cover the face, so such growth may be false. The precursor's carbon has no sink in the model's main runs, so any that stays shuts the face, and limits the growth by assumption. A lack of deposition by the precursor alone, or a window's upper end, is therefore no sign that it's stable. In the other limit, if its carbon can also become graphite with no barrier, which may be too easy, the precursor alone first goes on depositing at 575 °C in rev-vdW-DF2. Only bare C atoms and chains become graphite, so any other fragments can jam the face, and delay that by over 100 K.", "rev-vdW-DF2": 848.0, "r²SCAN+rVV10": 923.0, "optB88-vdW": 848.0, "RPBE": 873.0}, {"member": "NiAl(110)", "note": "No temperature can be given in r²SCAN+rVV10 and RPBE. With shared crowding, 498 K. Any metal from the precursor by itself grows at this compound face's rates, though it would soon cover the face, so such growth may be false. The precursor's carbon has no sink in the model's main runs, so any that stays shuts the face, and limits the growth by assumption. A lack of deposition by the precursor alone, or a window's upper end, is therefore no sign that it's stable. In the other limit, if its carbon can also become graphite with no barrier, which may be too easy, the precursor alone first goes on depositing at 150 °C in rev-vdW-DF2. Only bare C atoms and chains become graphite, so any other fragments can jam the face, and delay that by over 100 K.", "rev-vdW-DF2": 548.0, "optB88-vdW": 548.0}, {"member": "Ni₂Al₃(10-11)", "note": "With shared crowding, 648 K. Any metal from the precursor by itself grows at this compound face's rates, though it would soon cover the face, so such growth may be false. As the precursor lands, a ligand already lets go of much of its hold on the metal, so its binding includes that, and its first barriers aren't those of the whole molecule. Whether a search finds such a form is partly chance, and can make similar precursors' binding differ by over 2 eV. The precursor's carbon has no sink in the model's main runs, so any that stays shuts the face, and limits the growth by assumption. A lack of deposition by the precursor alone, or a window's upper end, is therefore no sign that it's stable. In the other limit, if its carbon can also become graphite with no barrier, which may be too easy, the precursor alone first goes on depositing at 375 °C in rev-vdW-DF2. Only bare C atoms and chains become graphite, so any other fragments can jam the face, and delay that by over 100 K. Near or below the simulated amounts of C*, DFT's layers rebuild the face or react, so their saturation is unsure, and a real face may go on reacting.", "rev-vdW-DF2": 773.0, "r²SCAN+rVV10": 823.0, "optB88-vdW": 798.0, "RPBE": 748.0}], "agreement": {"margin": 25.0, "all methods but RPBE": {"on_each_member's_sign": {"agree": 3, "disagree": 0}, "on_each_pair's_order": {"agree": 3, "disagree": 0}}, "all methods": {"on_each_member's_sign": {"agree": 3, "disagree": 0}, "on_each_pair's_order": {"agree": 3, "disagree": 0}}, "optB88-vdW against rev-vdW-DF2": {"on_each_member's_sign": {"agree": 3, "disagree": 0}, "on_each_pair's_order": {"agree": 3, "disagree": 0}, "mean_difference": 8.33, "mean_absolute_difference_as_percent_of_the_mean_size": 1.2, "mean_absolute_difference_in_changes_between_members_as_percent_of_their_mean_size": 8.3}, "r²SCAN+rVV10 against rev-vdW-DF2": {"on_each_member's_sign": {"agree": 2, "disagree": 0}, "on_each_pair's_order": {"agree": 1, "disagree": 0}, "mean_difference": 62.5, "mean_absolute_difference_as_percent_of_the_mean_size": 7.7, "mean_absolute_difference_in_changes_between_members_as_percent_of_their_mean_size": 33.3}, "RPBE against rev-vdW-DF2": {"on_each_member's_sign": {"agree": 2, "disagree": 0}, "on_each_pair's_order": {"agree": 1, "disagree": 0}, "mean_difference": 0.0, "mean_absolute_difference_as_percent_of_the_mean_size": 3.1, "mean_absolute_difference_in_changes_between_members_as_percent_of_their_mean_size": 66.7}}}, {"quantity": "the lowest temperature at which one dose of the precursor by itself leaves a C atom a nm² in broken ligands, in K", "methods_and_checks": ["Our own mean-field simulations of thermal ALD on one face of the film, every 25 °C from 50 to 650 °C, with rate constants from plane-wave DFT: rev-vdW-DF2's structures and vibrations, and each functional's single points. Doses are 10 Pa of the precursor for 2 s and 100 Pa of each co-reactant for 10 s. optB88-vdW is close kin to rev-vdW-DF2, and RPBE has no dispersion, which can give a molecule a false barrier to landing. The model has only the film's own surface and buries free carbon only where a quantity says so, so it can miss the decomposition that ends a real window. It assumes that by-products never return, so that an uphill cycle can run, that a dose of Si or B limits itself, and that just one layer of a compound film can react in a cycle, and mixes freely. It also assumes that H and a co-reactant's own species don't crowd the precursor's, though in DFT's layers they do. Many windows rest on that, so a note gives rev-vdW-DF2's value with shared crowding where it differs. Each cycle has its own list of steps, whose choice can change a carbon-bearing precursor's growth hundreds of times, and decide whether there is any. A full layer can jam, since a step's products need their whole size in it, which can give a false lack of growth. Growth can be very sensitive to those sizes: making one residue 7% smaller cut one cycle's a hundredfold, and giving fragments that differ only in H their own sizes, in place of one, moved some onsets by over 200 K, in several functionals alike. Growth counts as the film's where it's near its composition, the precursor doesn't go on depositing with its residues, and no one foreign solid stays favoured, with over one atom a nm² of its foreign elements on the face, through all the doses (in unlimited growth, the precursor's) of the last cycle, or of most of the last ones where they swing. One usually is after some dose, so a real film may be impure. Growth doesn't count as self-limited where a longer dose of the precursor, or of a co-reactant with Al or Zn, was found to raise the deposit steeply, to several layers. All four functionals put every checked deposition from a halide, a carbonyl or RuO4 too far uphill, by about half of its enthalpy's mean size, so a lack of growth, or etching, may be false even where they agree. This model missed our pass mark against published processes (70% of each outcome right, and temperatures within 50 K, better than guessing their median and 75% in order). So did an earlier version, whose cases guided its changes. It ran at its own doses, on flat faces, and is fitted to no case, but wasn't built blind to any. Growth counted, self-limited or not, at any temperature that the paper tried, unless one foreign solid stayed favoured. The figures are rev-vdW-DF2's. Its new cases are too few for a pass. Of 6 processes that grew the metal, it grew it in 3, but all of those are just old cases with one more dose. In 6 that grew an oxide or a nitride, it grew no metal, but nothing else either. For 7 precursors, its temperatures of decomposition were a mean 219 K from the published ones (42% of the absolute temperature; +162 K with its sign), or 120 K (23%; +40 K) if their carbon can become graphite, against 85 K for guessing their median. Many of the published ones are only upper bounds, and one is disputed. On the old cases, which are no test of the changes, it grew the metal in 19 of the 24 that did (RPBE in 4, and rev-vdW-DF2 in 2 if every adsorbate crowds every other), and wrongly in 3 of the 11 that didn't. It was off by 78 K (16%; +58 K) in 18 lowest reported temperatures of growth, against 47 K for guessing, and by 267 K (50%; +255 K) in 8 of decomposition, or 126 K (24%; +37 K) with graphite, against 86 K. Temperatures outside 50 to 650 °C count as those ends, and without graphite 9 of the 15 precursors didn't decompose below 650 °C. Most of the processes that grew the metal burn the ligands of Ru, Rh or Ir, and none confirms the model's growth from a chloride, or of a silicide or an aluminide. The model also missed our pass mark on published processes for Co, Cu, Ni, Pt, W and four nitrides, with no silicide or aluminide among them. They were listed beforehand, but the model was then changed after runs on closely related cycles, and a few weren't calculated. In rev-vdW-DF2 it grew the metal in 13 of 15 that did (7 if every adsorbate crowds every other, and 4 in RPBE), though two of those were only a Cu precursor's own decomposition. The count stayed at 13 until more of nitrogen's steps were added, which made it 14, but that came after these results had been seen, so the gain is no test. It grew the metal in just 2 of 12 more that had been set aside as poorer tests. It grew a conducting nitride in 2 of 10 that did, and only from 450 °C. Of 28 that gave an oxide, another nitride or nothing, it wrongly grew the conductor in 11 (4 with that crowding), and nothing in 14. With O₂ or O₃ as the only co-reactant, all 12 processes of Co, Cu, Ni and W really gave oxides, but it gave the metal in 7. It was off by a mean 122 K (23% of the absolute temperature; +89 K with its sign) in 11 lowest reported temperatures of growth, most of all on the nitrides, against 79 K for guessing their median. In 11 temperatures of decomposition, many only bounds and none on Cu or Ni, it was off by 264 K (51%; +264 K), or 135 K (26%; +84 K) with graphite, against 66 K. Those figures count as 650 °C the 2 that didn't grow below that, and the 7 that didn't decompose (1 with graphite)."], "members": [{"member": "NiAl(100)", "note": "Perhaps lower in rev-vdW-DF2, r²SCAN+rVV10, optB88-vdW and RPBE. With shared crowding, 373 K. Any metal from the precursor by itself grows at this compound face's rates, though it would soon cover the face, so such growth may be false. The precursor's carbon has no sink in the model's main runs, so any that stays shuts the face, and limits the growth by assumption. A lack of deposition by the precursor alone, or a window's upper end, is therefore no sign that it's stable. In the other limit, if its carbon can also become graphite with no barrier, which may be too easy, the precursor alone first goes on depositing at 575 °C in rev-vdW-DF2. Only bare C atoms and chains become graphite, so any other fragments can jam the face, and delay that by over 100 K.", "rev-vdW-DF2": 323.0, "r²SCAN+rVV10": 323.0, "optB88-vdW": 323.0, "RPBE": 323.0}, {"member": "NiAl(110)", "note": "None up to 923 K in RPBE. Perhaps lower in rev-vdW-DF2, r²SCAN+rVV10 and optB88-vdW. Any metal from the precursor by itself grows at this compound face's rates, though it would soon cover the face, so such growth may be false. The precursor's carbon has no sink in the model's main runs, so any that stays shuts the face, and limits the growth by assumption. A lack of deposition by the precursor alone, or a window's upper end, is therefore no sign that it's stable. In the other limit, if its carbon can also become graphite with no barrier, which may be too easy, the precursor alone first goes on depositing at 150 °C in rev-vdW-DF2. Only bare C atoms and chains become graphite, so any other fragments can jam the face, and delay that by over 100 K.", "rev-vdW-DF2": 323.0, "r²SCAN+rVV10": 323.0, "optB88-vdW": 323.0}, {"member": "Ni₂Al₃(10-11)", "note": "Perhaps lower in rev-vdW-DF2, r²SCAN+rVV10 and optB88-vdW. Any metal from the precursor by itself grows at this compound face's rates, though it would soon cover the face, so such growth may be false. As the precursor lands, a ligand already lets go of much of its hold on the metal, so its binding includes that, and its first barriers aren't those of the whole molecule. Whether a search finds such a form is partly chance, and can make similar precursors' binding differ by over 2 eV. The precursor's carbon has no sink in the model's main runs, so any that stays shuts the face, and limits the growth by assumption. A lack of deposition by the precursor alone, or a window's upper end, is therefore no sign that it's stable. In the other limit, if its carbon can also become graphite with no barrier, which may be too easy, the precursor alone first goes on depositing at 375 °C in rev-vdW-DF2. Only bare C atoms and chains become graphite, so any other fragments can jam the face, and delay that by over 100 K. Near or below the simulated amounts of C*, DFT's layers rebuild the face or react, so their saturation is unsure, and a real face may go on reacting.", "rev-vdW-DF2": 323.0, "r²SCAN+rVV10": 323.0, "optB88-vdW": 323.0, "RPBE": 373.0}], "agreement": {"margin": 25.0, "all methods but RPBE": {"on_each_member's_sign": {"agree": 3, "disagree": 0}, "on_each_pair's_order": {"agree": 0, "disagree": 0, "too_close_to_tell": 3}}, "all methods": {"on_each_member's_sign": {"agree": 3, "disagree": 0}, "on_each_pair's_order": {"agree": 0, "disagree": 0, "too_close_to_tell": 3}}, "r²SCAN+rVV10 against rev-vdW-DF2": {"on_each_member's_sign": {"agree": 3, "disagree": 0}, "on_each_pair's_order": {"agree": 0, "disagree": 0, "too_close_to_tell": 3}, "mean_difference": 0.0, "mean_absolute_difference_as_percent_of_the_mean_size": 0.0, "mean_absolute_difference_in_changes_between_members_as_percent_of_their_mean_size": null}, "optB88-vdW against rev-vdW-DF2": {"on_each_member's_sign": {"agree": 3, "disagree": 0}, "on_each_pair's_order": {"agree": 0, "disagree": 0, "too_close_to_tell": 3}, "mean_difference": 0.0, "mean_absolute_difference_as_percent_of_the_mean_size": 0.0, "mean_absolute_difference_in_changes_between_members_as_percent_of_their_mean_size": null}, "RPBE against rev-vdW-DF2": {"on_each_member's_sign": {"agree": 2, "disagree": 0}, "on_each_pair's_order": {"agree": 0, "disagree": 0, "too_close_to_tell": 1}, "mean_difference": 25.0, "mean_absolute_difference_as_percent_of_the_mean_size": 7.7, "mean_absolute_difference_in_changes_between_members_as_percent_of_their_mean_size": null}}}, {"quantity": "the lowest temperature at which the precursor by itself goes on depositing if its carbon can also become graphite with no barrier, in K", "methods_and_checks": ["Our own mean-field simulations of thermal ALD on one face of the film, every 25 °C from 50 to 650 °C, with rate constants from plane-wave DFT: rev-vdW-DF2's structures and vibrations, and each functional's single points. Doses are 10 Pa of the precursor for 2 s and 100 Pa of each co-reactant for 10 s. optB88-vdW is close kin to rev-vdW-DF2, and RPBE has no dispersion, which can give a molecule a false barrier to landing. The model has only the film's own surface and buries free carbon only where a quantity says so, so it can miss the decomposition that ends a real window. It assumes that by-products never return, so that an uphill cycle can run, that a dose of Si or B limits itself, and that just one layer of a compound film can react in a cycle, and mixes freely. It also assumes that H and a co-reactant's own species don't crowd the precursor's, though in DFT's layers they do. Many windows rest on that, so a note gives rev-vdW-DF2's value with shared crowding where it differs. Each cycle has its own list of steps, whose choice can change a carbon-bearing precursor's growth hundreds of times, and decide whether there is any. A full layer can jam, since a step's products need their whole size in it, which can give a false lack of growth. Growth can be very sensitive to those sizes: making one residue 7% smaller cut one cycle's a hundredfold, and giving fragments that differ only in H their own sizes, in place of one, moved some onsets by over 200 K, in several functionals alike. Growth counts as the film's where it's near its composition, the precursor doesn't go on depositing with its residues, and no one foreign solid stays favoured, with over one atom a nm² of its foreign elements on the face, through all the doses (in unlimited growth, the precursor's) of the last cycle, or of most of the last ones where they swing. One usually is after some dose, so a real film may be impure. Growth doesn't count as self-limited where a longer dose of the precursor, or of a co-reactant with Al or Zn, was found to raise the deposit steeply, to several layers. All four functionals put every checked deposition from a halide, a carbonyl or RuO4 too far uphill, by about half of its enthalpy's mean size, so a lack of growth, or etching, may be false even where they agree. This model missed our pass mark against published processes (70% of each outcome right, and temperatures within 50 K, better than guessing their median and 75% in order). So did an earlier version, whose cases guided its changes. It ran at its own doses, on flat faces, and is fitted to no case, but wasn't built blind to any. Growth counted, self-limited or not, at any temperature that the paper tried, unless one foreign solid stayed favoured. The figures are rev-vdW-DF2's. Its new cases are too few for a pass. Of 6 processes that grew the metal, it grew it in 3, but all of those are just old cases with one more dose. In 6 that grew an oxide or a nitride, it grew no metal, but nothing else either. For 7 precursors, its temperatures of decomposition were a mean 219 K from the published ones (42% of the absolute temperature; +162 K with its sign), or 120 K (23%; +40 K) if their carbon can become graphite, against 85 K for guessing their median. Many of the published ones are only upper bounds, and one is disputed. On the old cases, which are no test of the changes, it grew the metal in 19 of the 24 that did (RPBE in 4, and rev-vdW-DF2 in 2 if every adsorbate crowds every other), and wrongly in 3 of the 11 that didn't. It was off by 78 K (16%; +58 K) in 18 lowest reported temperatures of growth, against 47 K for guessing, and by 267 K (50%; +255 K) in 8 of decomposition, or 126 K (24%; +37 K) with graphite, against 86 K. Temperatures outside 50 to 650 °C count as those ends, and without graphite 9 of the 15 precursors didn't decompose below 650 °C. Most of the processes that grew the metal burn the ligands of Ru, Rh or Ir, and none confirms the model's growth from a chloride, or of a silicide or an aluminide. The model also missed our pass mark on published processes for Co, Cu, Ni, Pt, W and four nitrides, with no silicide or aluminide among them. They were listed beforehand, but the model was then changed after runs on closely related cycles, and a few weren't calculated. In rev-vdW-DF2 it grew the metal in 13 of 15 that did (7 if every adsorbate crowds every other, and 4 in RPBE), though two of those were only a Cu precursor's own decomposition. The count stayed at 13 until more of nitrogen's steps were added, which made it 14, but that came after these results had been seen, so the gain is no test. It grew the metal in just 2 of 12 more that had been set aside as poorer tests. It grew a conducting nitride in 2 of 10 that did, and only from 450 °C. Of 28 that gave an oxide, another nitride or nothing, it wrongly grew the conductor in 11 (4 with that crowding), and nothing in 14. With O₂ or O₃ as the only co-reactant, all 12 processes of Co, Cu, Ni and W really gave oxides, but it gave the metal in 7. It was off by a mean 122 K (23% of the absolute temperature; +89 K with its sign) in 11 lowest reported temperatures of growth, most of all on the nitrides, against 79 K for guessing their median. In 11 temperatures of decomposition, many only bounds and none on Cu or Ni, it was off by 264 K (51%; +264 K), or 135 K (26%; +84 K) with graphite, against 66 K. Those figures count as 650 °C the 2 that didn't grow below that, and the 7 that didn't decompose (1 with graphite)."], "members": [{"member": "NiAl(100)", "note": "With shared crowding, 823 K. Any metal from the precursor by itself grows at this compound face's rates, though it would soon cover the face, so such growth may be false. The precursor's carbon has no sink in the model's main runs, so any that stays shuts the face, and limits the growth by assumption. A lack of deposition by the precursor alone, or a window's upper end, is therefore no sign that it's stable. In the other limit, if its carbon can also become graphite with no barrier, which may be too easy, the precursor alone first goes on depositing at 575 °C in rev-vdW-DF2. Only bare C atoms and chains become graphite, so any other fragments can jam the face, and delay that by over 100 K.", "rev-vdW-DF2": 848.0, "r²SCAN+rVV10": 923.0, "optB88-vdW": 848.0, "RPBE": 873.0}, {"member": "NiAl(110)", "note": "No temperature can be given in RPBE. With shared crowding, 448 K. Any metal from the precursor by itself grows at this compound face's rates, though it would soon cover the face, so such growth may be false. The precursor's carbon has no sink in the model's main runs, so any that stays shuts the face, and limits the growth by assumption. A lack of deposition by the precursor alone, or a window's upper end, is therefore no sign that it's stable. In the other limit, if its carbon can also become graphite with no barrier, which may be too easy, the precursor alone first goes on depositing at 150 °C in rev-vdW-DF2. Only bare C atoms and chains become graphite, so any other fragments can jam the face, and delay that by over 100 K.", "rev-vdW-DF2": 423.0, "r²SCAN+rVV10": 423.0, "optB88-vdW": 448.0}, {"member": "Ni₂Al₃(10-11)", "note": "Any metal from the precursor by itself grows at this compound face's rates, though it would soon cover the face, so such growth may be false. As the precursor lands, a ligand already lets go of much of its hold on the metal, so its binding includes that, and its first barriers aren't those of the whole molecule. Whether a search finds such a form is partly chance, and can make similar precursors' binding differ by over 2 eV. The precursor's carbon has no sink in the model's main runs, so any that stays shuts the face, and limits the growth by assumption. A lack of deposition by the precursor alone, or a window's upper end, is therefore no sign that it's stable. In the other limit, if its carbon can also become graphite with no barrier, which may be too easy, the precursor alone first goes on depositing at 375 °C in rev-vdW-DF2. Only bare C atoms and chains become graphite, so any other fragments can jam the face, and delay that by over 100 K. Near or below the simulated amounts of C*, DFT's layers rebuild the face or react, so their saturation is unsure, and a real face may go on reacting.", "rev-vdW-DF2": 648.0, "r²SCAN+rVV10": 698.0, "optB88-vdW": 673.0, "RPBE": 673.0}], "agreement": {"margin": 25.0, "all methods but RPBE": {"on_each_member's_sign": {"agree": 3, "disagree": 0}, "on_each_pair's_order": {"agree": 3, "disagree": 0}}, "all methods": {"on_each_member's_sign": {"agree": 3, "disagree": 0}, "on_each_pair's_order": {"agree": 3, "disagree": 0}}, "r²SCAN+rVV10 against rev-vdW-DF2": {"on_each_member's_sign": {"agree": 3, "disagree": 0}, "on_each_pair's_order": {"agree": 3, "disagree": 0}, "mean_difference": 41.7, "mean_absolute_difference_as_percent_of_the_mean_size": 6.5, "mean_absolute_difference_in_changes_between_members_as_percent_of_their_mean_size": 17.6}, "optB88-vdW against rev-vdW-DF2": {"on_each_member's_sign": {"agree": 3, "disagree": 0}, "on_each_pair's_order": {"agree": 3, "disagree": 0}, "mean_difference": 16.7, "mean_absolute_difference_as_percent_of_the_mean_size": 2.6, "mean_absolute_difference_in_changes_between_members_as_percent_of_their_mean_size": 5.9}, "RPBE against rev-vdW-DF2": {"on_each_member's_sign": {"agree": 2, "disagree": 0}, "on_each_pair's_order": {"agree": 1, "disagree": 0}, "mean_difference": 25.0, "mean_absolute_difference_as_percent_of_the_mean_size": 3.3, "mean_absolute_difference_in_changes_between_members_as_percent_of_their_mean_size": 0.0}}}, {"quantity": "the width of the film's window of self-limited growth up to 400 °C, in K (25 for each temperature in it)", "methods_and_checks": ["Our own mean-field simulations of thermal ALD on one face of the film, every 25 °C from 50 to 650 °C, with rate constants from plane-wave DFT: rev-vdW-DF2's structures and vibrations, and each functional's single points. Doses are 10 Pa of the precursor for 2 s and 100 Pa of each co-reactant for 10 s. optB88-vdW is close kin to rev-vdW-DF2, and RPBE has no dispersion, which can give a molecule a false barrier to landing. The model has only the film's own surface and buries free carbon only where a quantity says so, so it can miss the decomposition that ends a real window. It assumes that by-products never return, so that an uphill cycle can run, that a dose of Si or B limits itself, and that just one layer of a compound film can react in a cycle, and mixes freely. It also assumes that H and a co-reactant's own species don't crowd the precursor's, though in DFT's layers they do. Many windows rest on that, so a note gives rev-vdW-DF2's value with shared crowding where it differs. Each cycle has its own list of steps, whose choice can change a carbon-bearing precursor's growth hundreds of times, and decide whether there is any. A full layer can jam, since a step's products need their whole size in it, which can give a false lack of growth. Growth can be very sensitive to those sizes: making one residue 7% smaller cut one cycle's a hundredfold, and giving fragments that differ only in H their own sizes, in place of one, moved some onsets by over 200 K, in several functionals alike. Growth counts as the film's where it's near its composition, the precursor doesn't go on depositing with its residues, and no one foreign solid stays favoured, with over one atom a nm² of its foreign elements on the face, through all the doses (in unlimited growth, the precursor's) of the last cycle, or of most of the last ones where they swing. One usually is after some dose, so a real film may be impure. Growth doesn't count as self-limited where a longer dose of the precursor, or of a co-reactant with Al or Zn, was found to raise the deposit steeply, to several layers. All four functionals put every checked deposition from a halide, a carbonyl or RuO4 too far uphill, by about half of its enthalpy's mean size, so a lack of growth, or etching, may be false even where they agree. This model missed our pass mark against published processes (70% of each outcome right, and temperatures within 50 K, better than guessing their median and 75% in order). So did an earlier version, whose cases guided its changes. It ran at its own doses, on flat faces, and is fitted to no case, but wasn't built blind to any. Growth counted, self-limited or not, at any temperature that the paper tried, unless one foreign solid stayed favoured. The figures are rev-vdW-DF2's. Its new cases are too few for a pass. Of 6 processes that grew the metal, it grew it in 3, but all of those are just old cases with one more dose. In 6 that grew an oxide or a nitride, it grew no metal, but nothing else either. For 7 precursors, its temperatures of decomposition were a mean 219 K from the published ones (42% of the absolute temperature; +162 K with its sign), or 120 K (23%; +40 K) if their carbon can become graphite, against 85 K for guessing their median. Many of the published ones are only upper bounds, and one is disputed. On the old cases, which are no test of the changes, it grew the metal in 19 of the 24 that did (RPBE in 4, and rev-vdW-DF2 in 2 if every adsorbate crowds every other), and wrongly in 3 of the 11 that didn't. It was off by 78 K (16%; +58 K) in 18 lowest reported temperatures of growth, against 47 K for guessing, and by 267 K (50%; +255 K) in 8 of decomposition, or 126 K (24%; +37 K) with graphite, against 86 K. Temperatures outside 50 to 650 °C count as those ends, and without graphite 9 of the 15 precursors didn't decompose below 650 °C. Most of the processes that grew the metal burn the ligands of Ru, Rh or Ir, and none confirms the model's growth from a chloride, or of a silicide or an aluminide. The model also missed our pass mark on published processes for Co, Cu, Ni, Pt, W and four nitrides, with no silicide or aluminide among them. They were listed beforehand, but the model was then changed after runs on closely related cycles, and a few weren't calculated. In rev-vdW-DF2 it grew the metal in 13 of 15 that did (7 if every adsorbate crowds every other, and 4 in RPBE), though two of those were only a Cu precursor's own decomposition. The count stayed at 13 until more of nitrogen's steps were added, which made it 14, but that came after these results had been seen, so the gain is no test. It grew the metal in just 2 of 12 more that had been set aside as poorer tests. It grew a conducting nitride in 2 of 10 that did, and only from 450 °C. Of 28 that gave an oxide, another nitride or nothing, it wrongly grew the conductor in 11 (4 with that crowding), and nothing in 14. With O₂ or O₃ as the only co-reactant, all 12 processes of Co, Cu, Ni and W really gave oxides, but it gave the metal in 7. It was off by a mean 122 K (23% of the absolute temperature; +89 K with its sign) in 11 lowest reported temperatures of growth, most of all on the nitrides, against 79 K for guessing their median. In 11 temperatures of decomposition, many only bounds and none on Cu or Ni, it was off by 264 K (51%; +264 K), or 135 K (26%; +84 K) with graphite, against 66 K. Those figures count as 650 °C the 2 that didn't grow below that, and the 7 that didn't decompose (1 with graphite)."], "members": [{"member": "NiAl(100)", "note": "Any metal from the precursor by itself grows at this compound face's rates, though it would soon cover the face, so such growth may be false. The precursor's carbon has no sink in the model's main runs, so any that stays shuts the face, and limits the growth by assumption. A lack of deposition by the precursor alone, or a window's upper end, is therefore no sign that it's stable. In the other limit, if its carbon can also become graphite with no barrier, which may be too easy, the precursor alone first goes on depositing at 575 °C in rev-vdW-DF2. Only bare C atoms and chains become graphite, so any other fragments can jam the face, and delay that by over 100 K.", "rev-vdW-DF2": 0.0, "r²SCAN+rVV10": 0.0, "optB88-vdW": 0.0, "RPBE": 0.0}, {"member": "NiAl(110)", "note": "Any metal from the precursor by itself grows at this compound face's rates, though it would soon cover the face, so such growth may be false. The precursor's carbon has no sink in the model's main runs, so any that stays shuts the face, and limits the growth by assumption. A lack of deposition by the precursor alone, or a window's upper end, is therefore no sign that it's stable. In the other limit, if its carbon can also become graphite with no barrier, which may be too easy, the precursor alone first goes on depositing at 150 °C in rev-vdW-DF2. Only bare C atoms and chains become graphite, so any other fragments can jam the face, and delay that by over 100 K.", "rev-vdW-DF2": 0.0, "r²SCAN+rVV10": 0.0, "optB88-vdW": 0.0, "RPBE": 0.0}, {"member": "Ni₂Al₃(10-11)", "note": "Any metal from the precursor by itself grows at this compound face's rates, though it would soon cover the face, so such growth may be false. As the precursor lands, a ligand already lets go of much of its hold on the metal, so its binding includes that, and its first barriers aren't those of the whole molecule. Whether a search finds such a form is partly chance, and can make similar precursors' binding differ by over 2 eV. The precursor's carbon has no sink in the model's main runs, so any that stays shuts the face, and limits the growth by assumption. A lack of deposition by the precursor alone, or a window's upper end, is therefore no sign that it's stable. In the other limit, if its carbon can also become graphite with no barrier, which may be too easy, the precursor alone first goes on depositing at 375 °C in rev-vdW-DF2. Only bare C atoms and chains become graphite, so any other fragments can jam the face, and delay that by over 100 K. Near or below the simulated amounts of C*, DFT's layers rebuild the face or react, so their saturation is unsure, and a real face may go on reacting.", "rev-vdW-DF2": 0.0, "r²SCAN+rVV10": 0.0, "optB88-vdW": 0.0, "RPBE": 0.0}], "agreement": {"margin": 25.0, "all methods but RPBE": {"on_each_member's_sign": {"agree": 0, "disagree": 0, "too_close_to_tell": 3}, "on_each_pair's_order": {"agree": 0, "disagree": 0, "too_close_to_tell": 3}}, "all methods": {"on_each_member's_sign": {"agree": 0, "disagree": 0, "too_close_to_tell": 3}, "on_each_pair's_order": {"agree": 0, "disagree": 0, "too_close_to_tell": 3}}, "r²SCAN+rVV10 against rev-vdW-DF2": {"on_each_member's_sign": {"agree": 0, "disagree": 0, "too_close_to_tell": 3}, "on_each_pair's_order": {"agree": 0, "disagree": 0, "too_close_to_tell": 3}, "mean_difference": 0.0, "mean_absolute_difference_as_percent_of_the_mean_size": null, "mean_absolute_difference_in_changes_between_members_as_percent_of_their_mean_size": null}, "optB88-vdW against rev-vdW-DF2": {"on_each_member's_sign": {"agree": 0, "disagree": 0, "too_close_to_tell": 3}, "on_each_pair's_order": {"agree": 0, "disagree": 0, "too_close_to_tell": 3}, "mean_difference": 0.0, "mean_absolute_difference_as_percent_of_the_mean_size": null, "mean_absolute_difference_in_changes_between_members_as_percent_of_their_mean_size": null}, "RPBE against rev-vdW-DF2": {"on_each_member's_sign": {"agree": 0, "disagree": 0, "too_close_to_tell": 3}, "on_each_pair's_order": {"agree": 0, "disagree": 0, "too_close_to_tell": 3}, "mean_difference": 0.0, "mean_absolute_difference_as_percent_of_the_mean_size": null, "mean_absolute_difference_in_changes_between_members_as_percent_of_their_mean_size": null}}}]}